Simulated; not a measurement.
{"film": "amorphous In–Zn oxide (In:Zn = 1:2)", "defect": "one F in place of an O", "series": "F atoms in place of O in amorphous In–Zn oxide (In:Zn = 1:2), from site to site", "method": "Plane-wave PAW DFT in our DFT code, at the one k-point (¼, ¼, ¼) and at the film's own fixed lattice. r²SCAN found the structures, with the middle of a smooth cutoff at 330 eV in the searches and then at 540 eV. HSE06, DD-PBE0 and HISS are single points at those structures, at 510 eV. DD-PBE0 has 1/ε∞ = 0.249 of exact exchange, by the film's calculated ε∞, and HISS is a double range-separated hybrid. An even number of electrons was relaxed without spin, and then tested for a lower magnetic state in r²SCAN, but not in the hybrids. \"HSE06, relaxed\" is no single point, but has each structure converged again in HSE06. At each charge DFT relaxed starting structures about the site. Where a first round of those gave a form of the wanted sort, with an even number of electrons, a learned potential proposed more. The lowest form of that sort was taken, which needn't be the lowest in the cell. Where hops were searched, it then settled, step by step, into any lower minimum that it reaches with its charge kept, either over less than 0.2 eV or, if that minimum is no hop away, by a way no higher than its lowest hop. The film wasn't annealed about it. At +1 it's the ion F⁻ at the chosen O's site, or within 2.5 Å of it. At −1, r²SCAN searched for a form that traps two further electrons on metals, of which one lies within 4.2 Å of that site or of the ion. Where there is none, or the level (+1/−1) lies over the conduction edge, it's a shallow donor as far as this search shows, and any such trap is at most metastable. Its starts had the ion at or beside its site, so that form and level are for an ion that has had no time to diffuse away. Parting into a neutral vacancy and a distant ion is often lower, and is estimated apart, where both were calculated. That adds the vacancy's formation energy to that of the added ion that is its cell's lowest in r²SCAN, with no interaction or barrier. Charge 0 wasn't searched, since all three traps of one electron that we tested gave it to the band in a larger cell. A hop moves the defect by over 1.5 Å, or changes which anions are bonded to each other. It keeps its charge all the way, and in r²SCAN has a barrier back of at least 0.15 eV. Ways on which the charge leaves for a band weren't aimed at, and don't count. A move of under 2.5 Å counts only if the ion both loses a metal and gains one. Changing places with an O was hardly searched. A hop may only cross the void that it's in, and leaving that can take several times as much, so the lowest doesn't show how mobile it is. Its hops were aimed at places between the film's atoms. Most leave its own site vacant, though an O may move in. Those by way of a second vacancy, which may be far lower, weren't searched. A hop's barrier is r²SCAN's highest saddle over the start, with no zero-point energy or correction for images. Where it has several, those within 0.1 eV of that one were tested too, and some lower ones, as where its prefactor is large. Its rate adds the waiting time over any of them that lengthens the wait by a quarter or more in some method. An untested one may still be the slowest. A rate is along that one way, and counts no time in any minimum but the start. A hop's end may fall further. A single hop may be undone, so these aren't the activation energies of diffusion. Climbing-image nudged elastic bands (NEBs) ran towards the likeliest neighbouring minima. A saddle was sought at each hump, and any that converged was relaxed down both sides, until saddles, or NEBs with no hump, joined the two ends, or a few rounds had run. The lowest hops found are given, with each sort of end in turn. Rates are from harmonic transition-state theory with quantum modes and no thermal expansion, times Skodje and Truhlar's tunnelling factor for a parabolic barrier. A prefactor is one saddle's rate divided by exp(−barrier/kT), so it includes the zero-point energy, which the barrier leaves out. Every method's rate has r²SCAN's prefactor, in which any other mode within 15 cm⁻¹ of zero counts as 15. The modes are the whole cell's, at the lower cutoff. Structures and charges are r²SCAN's. A way that was still unjoined after a few rounds of NEBs was dropped, unless those put it under every joined hop, in which case more were run. In, Ga and Zn count as bonded to O, F or N within 2.65, 2.35 and 2.5 Å, and to Cl within 0.35 more. Two anions are bonded within 2.1 Å, or 2.3 with Cl. A metal's count of O leaves out an added O₂. Its bond to O is broken or made if it passes that length by 0.15 Å on both sides.", "film's_making": "The film is modelled by 7 cubic, periodic and stoichiometric cells of 156 atoms, with no surface and no hydrogen of their own. A learned potential cooled each from a melt, at 10 K/ps from 1,900 to 700 K, at no pressure. 1 more of this film's cells was dropped for beginning to crystallise. r²SCAN relaxed the cells to zero pressure, though a cube keeps a shear stress of about 1 GPa, and aged them: it put a vacancy (neutral, and +2) or a proton at each O, or a hydride beside each metal atom, relaxed, undid that and relaxed again, and kept any form that was over 0.04 eV lower with no O–O or metal–metal bond. A wider search can still find lower ones. A sputtered or ALD film isn't made so, and its structure may differ.", "known_errors": "At 14 sites of seven such defects in two compositions, r²SCAN's search was repeated with about twice the starts and paths. Two, of F and Cl in an O's place, found lower starts and hadn't ended. Of the others' 14 lowest barriers, eight stayed within 0.05 eV, and six fell, by 3 to 23%, so a lower hop is often missed. Converged again in cells four times as large, in r²SCAN at the lower cutoff, 13 barriers moved by 0.06 eV (root mean square; 4% of their mean), and one of them by about 20%. Another, which moves 26 atoms, didn't converge there. At the same structures, 94 r²SCAN barriers, none of them O₂'s, differed in VASP by 0.05 eV (root mean square; 4% of their mean), and the oxide ion's by 9%. Against the RPA at the same structures, 131 barriers of F, Cl, N₂ and the oxide ion differed by 8% in r²SCAN, 4% in HSE06, 5% in DD-PBE0 and 14% in HISS (root mean squares, over their mean of 1.3 eV). These defects' prefactors weren't tested, and nor was the harmonic approximation.", "lab_check": "We know of no measured barrier or rate that is surely this defect's, so these values are unchecked.", "cell": {"atoms": "In24 Zn48 O84", "side_Å": 12.61, "film's_density_g/cm³": 6.17}, "site": "cell 6, site 130 (Zn3), an O that was chosen at random, apart from its cell's others", "charges": [{"charge": "+1", "start": {"it_is": "a fluoride ion", "its_anions": [{"atom": "F", "its_metals_(and_how_many_O_each_has)": "Zn at 1.96 Å (3 O), Zn at 2.00 Å (3 O), Zn at 2.07 Å (3 O)", "Bader_charge_e": -0.78}]}, "search": "18 relaxations at neighbouring places, 16 NEBs and 14 saddles, some of which may be the same", "hops": [{"hop": "F moves to another place", "its_move_Å": 1.76, "its_metals": {"kept": "Zn", "lost": "Zn2", "gained": "Zn2"}, "from_its_site_at_the_start_and_the_end_Å": [0.3, 1.6], "an_O_ends_within_1_Å_of_where_it_was": false, "saddles_on_the_way": 3, "film's_change": {"furthest_move": "F by 1.76 Å", "move_over_0.5_Å": "1 F, 7 O, 4 Zn and 2 In", "bonds_broken": "3 In–O and 5 Zn–O", "bonds_made": "4 In–O and 6 Zn–O"}, "saddle": {"its_unstable_mode_moves_most": "F", "its_anions": [{"atom": "F", "its_metals_(and_how_many_O_each_has)": "Zn at 2.19 Å (3 O), Zn at 2.20 Å (4 O), Zn at 2.27 Å (3 O)", "Bader_charge_e": -0.8}], "atoms_within_3.5_Å_of_the_moving_F_xyz": "F 0.00 0.00 0.00; Zn -1.13 -1.87 0.16; Zn 0.56 1.88 0.98; Zn -1.90 0.63 -1.08; Zn 0.73 -1.12 -2.26; O -1.51 2.27 -0.27; O -0.39 -2.10 1.89; Zn -0.66 -0.41 2.75; O -2.70 -0.91 -0.31; O 1.56 2.41 -0.60; O 1.62 -2.46 -1.15; Zn -0.17 3.15 -1.28; O 2.17 0.08 -2.66", "imaginary_wavenumber_cm⁻¹": 116}, "end": {"it_is": "a fluoride ion", "its_anions": [{"atom": "F", "its_metals_(and_how_many_O_each_has)": "Zn at 2.04 Å (3 O), Zn at 2.04 Å (3 O), Zn at 2.08 Å (3 O)", "Bader_charge_e": -0.79}]}, "end_over_the_start_eV": {"r²SCAN": 1.04, "HSE06": 1.18, "DD-PBE0": 1.18, "HISS": 1.48, "HSE06, relaxed": 1.16}, "barrier_eV": {"r²SCAN": 1.29, "HSE06": 1.45, "DD-PBE0": 1.46, "HISS": 1.83, "HSE06, relaxed": 1.37}, "barrier's_range_across_methods": {"eV": 0.54, "percent_of_their_mean": 36}, "zero-point_change_eV": -0.14, "rates": {"100 °C": {"prefactor_THz": 41000.0, "log10_of_the_rate_per_second": {"r²SCAN": -0.8, "HSE06": -3.0, "DD-PBE0": -3.1, "HISS": -8.1, "HSE06, relaxed": -1.9}, "range_in_decades": 7.3}, "250 °C": {"prefactor_THz": 27000.0, "log10_of_the_rate_per_second": {"r²SCAN": 4.0, "HSE06": 2.5, "DD-PBE0": 2.4, "HISS": -1.2, "HSE06, relaxed": 3.2}, "range_in_decades": 5.2}, "400 °C": {"prefactor_THz": 23000.0, "log10_of_the_rate_per_second": {"r²SCAN": 6.7, "HSE06": 5.5, "DD-PBE0": 5.4, "HISS": 2.7, "HSE06, relaxed": 6.1}, "range_in_decades": 4.0}}, "notes": ["Its prefactor is unusually large, as the modes are much softer at the saddle. The harmonic rate may be too high, or another of its saddles may limit it.", "Much of the cell rearranges on the way, so its barrier and prefactor may depend strongly on the cell's size."]}], "barriers_of_the_other_hops_that_were_found,_in_r²SCAN_at_the_lower_cutoff_eV": [1.64, 1.98, 3.24]}], "note_on_the_runs": "A run of rough relaxations has up to four, with the time of all and the steps of the longest.", "run_times": ["rough r²SCAN relaxations of a search, in our DFT code, 5 runs (156 atoms): 658 to 1,910 s each on 4 vCPUs (AMD EPYC, Intel Xeon).", "rough r²SCAN bands, with their saddles and descents, in our DFT code, 16 runs (156 atoms): 156 to 2,511 s each on 4 vCPUs (AMD EPYC, AMD EPYC 9755, Intel Xeon).", "r²SCAN saddle search and single point, in our DFT code (156 atoms): 285 s on 8 vCPUs (AMD EPYC).", "single points in HSE06, DD-PBE0, HISS, with the search for lower states, in our DFT code, 2 runs (156 atoms): 42 s each on one H100.", "HSE06 saddle search and single point, in our DFT code (156 atoms): 56 s on one H100.", "r²SCAN relaxation and single point, in our DFT code (156 atoms): 185 s on 8 vCPUs (AMD EPYC).", "HSE06 relaxation and single point, in our DFT code (156 atoms): 22 s on one H100.", "the whole cell's rough r²SCAN force constants, by finite differences, in our DFT code, 2 runs (156 atoms): 168 to 186 s each on one H100."]}